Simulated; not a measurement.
{"formula": "SrCmN2", "space_group": "R-3m", "property": "band gap", "method": {"name": "HSE06, without phonons or spin–orbit coupling", "program": "dft"}, "notes": ["HSE06 exaggerates a metal's splitting of the spins, and can make a half-metal of one that really has no such gap, or no moments.", "The calculation keeps the crystal's symmetry, so it could miss a gap that needs orbitals or charges to order, or atoms to pair.", "The remaining notes are on the crystal's structure and ground state.", "Nearly all the compounds of Cm from which the hull is built are copies of like elements' compounds, so a missing competing phase is likelier than usual.", "r²SCAN can give a metal moments that are too large, or that the real one lacks, and can choose the wrong order."], "caution": "Some of these results are doubtful; see the notes after them.", "structure": {"cell": {"a": 3.587, "c": 18.021}, "sites": [["Sr", "3a", 0, 0, 0], ["Cm", "3b", 0, 0, 0.5], ["N", "6c", 0, 0, 0.2369]], "relaxed_in": "r²SCAN", "starting_structure": "a guess, made by putting other elements into another crystal's structure, with its cell estimated from like compounds, by learned potentials and a fit to DFT's volumes"}, "values": {"band_gap_eV": 0.0, "gap_of_one_spin_eV": 3.2}, "ground_state": {"method": "r²SCAN", "program": "dft", "energy_above_hull_meV_per_atom": 25, "band_gap_eV": 0.0, "band_gap_with_spin_orbit_eV": 0.0, "magnetic_order": "ferromagnetic"}, "notes_on_the_results": {"notes": ["It is a half-metal in HSE06: the minority spin has a gap of 3.20 eV, with the Fermi level about 1.4 eV above the gap's lower edge.", "In r²SCAN it is a half-metal too."], "on_the_method": {"known_error": "In our tests HSE06 and r²SCAN disagreed on which magnets are half-metals, as on Co₂MnSi and Co₂FeSi, and we have no test of one spin's gap against measurement."}}, "run_times": {"this_property": ["HSE06 single point with band energies, 2 runs (4 atoms, 256 k-points, bands at 4 k-points, spin-polarised): 70 s to 5.3 min each on 16 vCPUs (Intel Xeon).", "PBEsol+U single point, 3 runs (4 atoms, 32 k-points, spin-polarised): 4 to 5 s each on 4 vCPUs (Intel Xeon), summing to 13 s.", "PBEsol+U search for the lowest filling of the orbitals (4 atoms, 32 k-points, spin-polarised, light settings): 4 s on 4 vCPUs (Intel Xeon).", "Together these used 1.7 vCPU-hours."]}}